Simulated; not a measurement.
{"property": "wetting of a surface by a metal: the energies of its first pseudomorphic layers", "metal": "Nb", "substrate": "bare WC(0001), ending in W", "series": ["Whole layers on bare WC(0001), ending in W, by the metal", "Whole layers of Nb, by the substrate"], "slab": "The slab was cut from the bulk crystal, with 7 atomic layers, and W outermost on both sides. The lowest 3 are held at the bulk's places. Its cell has 7 atoms.", "method": "Plane-wave PAW DFT, with a dipole correction, a 16×16 k-mesh and 0.15 eV of Gaussian smearing, from which the energies are extrapolated to none. r²SCAN+rVV10 (cutoff 450 eV) chose the structures. PBEsol (420 eV), rev-vdW-DF2 (420 eV) and RPBE (420 eV) relaxed those again wherever they give a value, with no wider search. All are on r²SCAN+rVV10's lattice. In the DFT code each final energy had a search for lower electronic states with collinear spins, which doesn't try every magnetic order. There is no spin–orbit, zero-point or thermal term, and no vibrations were calculated. The free atom is in each method's lowest state, which needn't be the real atom's.", "search": "Each layer has one atom in the face's smallest cell. It was relaxed from several symmetric places on each of the lowest stacks so far. Each method then relaxed the best again from a shifted start with no symmetry, while the other places may be saddles. The face's smallest cell allows nothing with a longer period, such as a slightly denser or looser layer, a dislocation, a ripple, or an alloy or antiferromagnetic order within a layer, any of which could lie lower. The clean face is unreconstructed too, which favours wetting where the real one reconstructs.", "definitions": "A layer's energy is the best stack's with it less the best without it, for each atom, over the unstrained bulk metal. If the first is negative, a whole layer is lower than large islands on this bare surface, so the metal wets it in equilibrium. If it's positive, this pseudomorphic layer alone doesn't wet.", "known_errors": "This method missed our own mark against measurements. In r²SCAN+rVV10 the first layer's sign gave the observed growth in 29 of 35 pairs, and wrongly said 'wets' in 1 and 'does not wet' in 5, while guessing that metals alone are wetted gets 29. Most of the latter misses are cobalt's. Real growth needn't be in equilibrium, and no nitride or carbide was among those pairs. On twelve of their own faces, metals' layers, which should be zero, were within 0.04 eV of it (about 1% of their cohesive energies). The smallest cell can hold a layer that isn't stable. ", "doubts": ["Some of these results are doubtful; see the notes after them."], "layers'_energies_over_the_bulk_metal_eV": {"layer 1": {"r²SCAN+rVV10": -0.1, "PBEsol": -0.07, "rev-vdW-DF2": -0.07, "RPBE": -0.03}, "layer 2": {"r²SCAN+rVV10": 0.09, "PBEsol": 0.08, "rev-vdW-DF2": 0.1, "RPBE": 0.11}, "layer 3": {"r²SCAN+rVV10": 0.08, "PBEsol": 0.08, "rev-vdW-DF2": 0.08, "RPBE": 0.1}}, "agreement_on_the_sign": {"layer 1": "too close to tell, as a value is within 0.04 eV of zero", "layer 2": "all 4 methods agree", "layer 3": "all 4 methods agree"}, "first_layer's_change_of_the_surface_energy_J_per_m2": {"r²SCAN+rVV10": -0.21, "PBEsol": -0.14, "rev-vdW-DF2": -0.15, "RPBE": -0.08}, "first_layer's_binding_against_free_atoms_eV": {"r²SCAN+rVV10": 6.86, "PBEsol": 7.77, "rev-vdW-DF2": 7.41, "RPBE": 6.42}, "free_atom's_unpaired_electrons": {"r²SCAN+rVV10": 5.0, "PBEsol": 5.0, "rev-vdW-DF2": 5.0, "RPBE": 5.0}, "bulk_metal_cohesive_energy_eV": {"r²SCAN+rVV10": 6.76, "PBEsol": 7.7, "rev-vdW-DF2": 7.34, "RPBE": 6.39}, "in_r²SCAN+rVV10": {"surface_cell_ang": [[2.518, 1.454], [-2.518, 1.454]], "bulk_metal": "bcc, with a = 3.294 Å", "principal_strains_of_the_layers_percent": {"against its own bcc (110)": [8.1, -11.7], "against fcc (111) at the same volume per atom": [-0.9, -0.9]}, "clean_slab": {"work_function_eV": 5.12}, "with 1 layer": {"neighbours_beneath_from_the_first_layer_up": ["2 W at 2.76 Å"], "top_layer's_other_places_over_this_one_eV": {"1 W at 2.83 Å and 2 W at 3.08 Å": 0.08, "3 W at 2.99 Å": 0.19}, "bader_charges_from_the_first_layer_up_e": [0.16], "Hirshfeld_moments_from_the_first_layer_up_muB": [0.0], "top_layer's_d_band_centre_within_-10_to_8_eV_of_the_Fermi_level_eV": 0.77, "work_function_eV": 4.78, "atoms_ang": ["W 0.000 0.000 2.000", "C -0.839 1.454 3.416", "W 0.000 0.000 4.833", "C -0.840 1.454 6.254", "W 0.000 0.000 7.668", "C -0.838 1.454 9.097", "W 0.009 0.000 10.493", "Nb 2.477 0.000 12.841"]}, "with 2 layers": {"neighbours_beneath_from_the_first_layer_up": ["2 W at 2.80 Å", "2 Nb at 2.76 Å, and straight above W at a depth of 4.74 Å"], "bader_charges_from_the_first_layer_up_e": [0.28, -0.08], "Hirshfeld_moments_from_the_first_layer_up_muB": [0.0, 0.0], "top_layer's_d_band_centre_within_-10_to_8_eV_of_the_Fermi_level_eV": 0.87, "work_function_eV": 4.76, "atoms_ang": ["W 0.000 0.000 2.000", "C -0.839 1.454 3.416", "W 0.000 0.000 4.833", "C -0.840 1.454 6.252", "W 0.000 0.000 7.668", "C -0.838 1.453 9.095", "W 0.002 0.000 10.489", "Nb 2.514 0.000 12.877", "Nb 5.019 0.000 15.226"]}, "with 3 layers": {"neighbours_beneath_from_the_first_layer_up": ["2 W at 2.80 Å", "2 Nb at 2.82 Å, and straight above W at a depth of 4.81 Å", "2 Nb at 2.76 Å, and straight above Nb at a depth of 4.77 Å"], "bader_charges_from_the_first_layer_up_e": [0.2, 0.05, -0.07], "Hirshfeld_moments_from_the_first_layer_up_muB": [0.0, 0.0, 0.0], "top_layer's_d_band_centre_within_-10_to_8_eV_of_the_Fermi_level_eV": 0.91, "work_function_eV": 4.79, "atoms_ang": ["W 0.000 0.000 2.000", "C -0.839 1.454 3.416", "W 0.000 0.000 4.833", "C -0.840 1.454 6.251", "W -0.001 0.000 7.669", "C -0.839 1.453 9.096", "W 0.000 0.000 10.490", "Nb 2.516 -0.001 12.887", "Nb 5.034 -0.002 15.304", "Nb 7.553 -0.002 17.653"]}}, "notes_on_the_results": {"doubts": ["The program questioned the state or energy of the free atom in PBEsol (fractionally_occupied_shell) and the free atom in rev-vdW-DF2 (fractionally_occupied_shell)."]}, "run_times": ["r²SCAN+rVV10 relaxation of a clean slab (7 atoms): 46 s on 16 vCPUs (AMD EPYC).", "r²SCAN+rVV10 relaxation of whole layers, with the search for lower states, in the DFT code, 24 runs (8 to 10 atoms): 176 to 533 s each on 8 vCPUs (AMD EPYC, Intel Xeon).", "r²SCAN+rVV10 relaxation of whole layers from a shifted start, with no symmetry, in the DFT code, 3 runs (8 to 10 atoms): 42 to 75 s each on 8 vCPUs (AMD EPYC).", "PBEsol relaxation of a clean slab (7 atoms): 4 s on 16 vCPUs (AMD EPYC).", "PBEsol relaxation of whole layers, with the search for lower states, in the DFT code, 3 runs (8 to 10 atoms): 76 to 118 s each on 8 vCPUs (AMD EPYC).", "PBEsol relaxation of whole layers from a shifted start, with no symmetry, in the DFT code, 3 runs (8 to 10 atoms): 30 to 48 s each on 8 vCPUs (AMD EPYC).", "rev-vdW-DF2 relaxation of a clean slab (7 atoms): 7 s on 16 vCPUs (AMD EPYC).", "rev-vdW-DF2 relaxation of whole layers, with the search for lower states, in the DFT code, 3 runs (8 to 10 atoms): 86 to 131 s each on 8 vCPUs (AMD EPYC).", "rev-vdW-DF2 relaxation of whole layers from a shifted start, with no symmetry, in the DFT code, 3 runs (8 to 10 atoms): 34 to 60 s each on 8 vCPUs (AMD EPYC).", "RPBE relaxation of a clean slab (7 atoms): 4 s on 16 vCPUs (AMD EPYC).", "RPBE relaxation of whole layers, with the search for lower states, in the DFT code, 3 runs (8 to 10 atoms): 80 to 107 s each on 8 vCPUs (AMD EPYC).", "RPBE relaxation of whole layers from a shifted start, with no symmetry, in the DFT code, 3 runs (8 to 10 atoms): 35 to 45 s each on 8 vCPUs (AMD EPYC).", "r²SCAN+rVV10 single point of a clean slab, with the search for lower states, in the DFT code (7 atoms): 42 s on 16 vCPUs (AMD EPYC).", "r²SCAN+rVV10 states of a free atom in the DFT code (1 atoms): 89 s on 8 vCPUs (AMD EPYC).", "r²SCAN+rVV10 relaxation of a bulk metal in the DFT code (1 atoms): 10 s on 8 vCPUs (AMD EPYC).", "PBEsol single point of a clean slab, with the search for lower states, in the DFT code (7 atoms): 22 s on 16 vCPUs (AMD EPYC).", "PBEsol states of a free atom in the DFT code (1 atoms): 28 s on 8 vCPUs (AMD EPYC).", "PBEsol relaxation of a bulk metal in the DFT code (1 atoms): 8 s on 8 vCPUs (AMD EPYC).", "rev-vdW-DF2 single point of a clean slab, with the search for lower states, in the DFT code (7 atoms): 25 s on 16 vCPUs (AMD EPYC).", "rev-vdW-DF2 states of a free atom in the DFT code (1 atoms): 267 s on 8 vCPUs (AMD EPYC).", "rev-vdW-DF2 relaxation of a bulk metal in the DFT code (1 atoms): 9 s on 8 vCPUs (AMD EPYC).", "RPBE single point of a clean slab, with the search for lower states, in the DFT code (7 atoms): 21 s on 16 vCPUs (AMD EPYC).", "RPBE states of a free atom in the DFT code (1 atoms): 17 s on 8 vCPUs (AMD EPYC).", "RPBE relaxation of a bulk metal in the DFT code (1 atoms): 8 s on 8 vCPUs (AMD EPYC)."]}